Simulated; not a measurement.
{"formula": "SrY6OsBr12", "space_group": "R-3", "property": "magnetic ground state among collinear orders", "method": {"name": "r²SCAN+rVV10", "program": "dft", "known_error": "On oxides and halides that come out as metals without a U in our tests, it told rightly whether a magnet has a net moment or is an antiferromagnet in 25 of 44, and gave moments to 32 of 38 that have no magnetic order. Its competing phases and elements may have used any of our builds. Put on one zero, their energies agreed within 0.13 meV per atom in nine of ten, but about one magnetic run in fifty ended in another state."}, "notes": ["The moments are spins alone, and a site's is that within a sphere whose radius is about 0.4 of its atom's shortest bond.", "The values with spin–orbit coupling rest on a further run, with no atom moved and the spins started along c. All the others leave it out.", "Without a U, r²SCAN+rVV10 can turn an insulating oxide or halide with moments into a metal.", "r²SCAN+rVV10 can give a metal moments that are too large, or that the real one lacks, and can choose the wrong order."], "caution": "Some of these results are doubtful; see the notes after them.", "structure": {"cell": {"a": 14.527, "c": 10.46}, "sites": [["Sr", "3a", 0, 0, 0], ["Y", "18f", 0.0439, 0.1685, 0.3552], ["Os", "3b", 0, 0, 0.5], ["Br", "18f", 0.0166, 0.5836, 0.1599], ["Br", "18f", 0.0488, 0.1819, 0.8199]], "relaxed_in": "r²SCAN+rVV10", "starting_structure": "a guess, made by putting other elements into a known structure and scaling its cell"}, "values": {"magnetic_order": "ferromagnetic", "kind_of_order_is_decided_in_this_method": false, "net_moment_μB_per_formula_unit": 2.0, "magnetisation_T": 0.037, "site_moments_μB": {"Y": 0.1, "Os": -0.1}, "spin_polarisation_at_fermi_level_percent": -100, "whole_band_gap_of_the_insulating_spin_eV": 1.12, "with_spin_orbit": {"net_spin_moment_μB_per_formula_unit": 1.86}, "without_it_on_the_same_k_points": {"net_spin_moment_μB_per_formula_unit": 2.0}, "list_of_orders": [{"order": "parallel spins", "energy_meV_per_magnetic_atom": 0}, {"order": "no moments", "energy_meV_per_magnetic_atom": 35}]}, "ground_state": {"method": "r²SCAN+rVV10", "program": "dft", "energy_above_hull_meV_per_atom": 1}, "notes_on_the_results": {"notes": ["A rougher run with slight opposed spins ended close enough in energy to parallel spins that those may not be the lowest, so the kind of order isn't decided.", "By their coarse meshes of k-points, the list's energies can be several meV off.", "The polarisation is averaged over about 0.1 eV, and is negative since it favours the minority spin.", "The pairs that Br bridges at over 140° are Y–Br–Y at 5.93 Å (173°), all parallel.", "This is the lowest state found from seven collinear starts. The list's distances and energies, per Y or Os atom, are from rougher runs with fewer k-points, on the structure relaxed from parallel spins. With the two compared states relaxed and with the full k-points, the best other state lies 32 meV per Y or Os atom higher. One rougher run, whose opposed spins are slight within the atomic spheres, ended 9.5 meV per Y or Os atom above parallel spins, and isn't counted among the other states. So parallel spins may lead by less or not at all.", "The ground state's Fermi level lies about 0.3 eV below a gap of about 0.5 eV, with 2 holes between them for every 20 atoms. It is a half-metal, with its gap in the majority spin.", "Spin–orbit coupling takes the ground state's density of states at the Fermi level from 0.22 to 0.14 per eV per atom."]}}